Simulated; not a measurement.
{"formula": "BaMg13", "space_group": "Fm-3c", "property": "plasma frequency and Fermi velocity", "method": {"name": "r²SCAN", "program": "The DFT code and BoltzTraP2 26.3.1", "known_error": "In our tests on 28 metals, its plasma frequencies missed the measured ones by 13% in the median and were mostly too high, most of all in the magnets Fe and FeSn, at 1.7 and 2.6 times the measured."}, "notes": ["BoltzTraP2 interpolated the bands from 195 irreducible k-points. The sums over the Fermi surface are at 300 K, without spin–orbit coupling. The plasma frequency is Drude's, unscreened. All electrons are taken to have one mean free path λ, which isn't calculated. Correlations that make electrons heavier are left out."], "structure": {"cell": {"a": 14.287}, "sites": [["Ba", "8a", 0.25, 0.25, 0.25], ["Mg", "8b", 0, 0, 0], ["Mg", "96i", 0, 0.1172, 0.1789]], "relaxed_in": "r²SCAN", "starting_structure": "a guess, made by putting other elements into another crystal's structure, and relaxing or resizing it with learned potentials"}, "values": {"plasma_frequency_eV": 2.83, "rms_fermi_velocity_1e5_m_per_s": 4.83, "resistivity_times_mean_free_path_1e-16_ohm_m2": 33.1}, "ground_state": {"method": "r²SCAN", "program": "dft", "energy_above_hull_meV_per_atom": 0, "magnetic_order": "none"}, "notes_on_the_results": {"notes": ["On their own k-mesh, these sums have 0.34 states per eV and atom at the Fermi level."]}, "run_times": {"this_property": ["r²SCAN single point with band energies, 9 runs (28 atoms, 4×4×4 k-mesh): from 8 s (bands at 10 k-points) to 94 s (bands at 320 k-points) on 16 vCPUs (AMD EPYC), summing to 5.8 min.", "BoltzTraP2, band interpolation and Boltzmann transport, 5 runs (28 atoms, 9 bands): from 4 s (10 irreducible k-points) to 6 s (195 irreducible k-points) on 4 vCPUs (Intel Xeon), summing to 25 s.", "Together these used 94 vCPU-minutes."]}}